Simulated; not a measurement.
{"material": "Im-3m Nb(110) on Pnma LaLuO₃(100)", "family": "metals on semiconductors and insulators", "design": {"substrate": "LaLuO3", "film": "Nb", "fit": 1}, "method": "One abrupt interface between two stoichiometric slabs in vacuum, at 0 K, with the film strained to the substrate. Indices are on the axes of each space group's standard setting. Each crystal was relaxed beforehand in r²SCAN+rVV10 in VASP. The learned potential PET-MAD ranked its faces and endings, and with D3 chose the arrangement, and but for magnetic metals and some other magnets set the film's thinning and inner displacements and each slab's far face, which DFT holds as they are. r²SCAN+rVV10 in our DFT code (PAW, 480 eV, dipole correction) relaxed up to 6 Å on each side of the interface, and the same atoms of each slab alone, for up to three pairs of endings. The values are those of the pair with the highest work of separation less the cost of its two cuts, which is the potential's less what the bare slabs gain in DFT. Band edges are those of the unstrained bulk crystals in HSE06, plus any spin–orbit shift from r²SCAN in VASP, lined up by the atoms' potentials in each slab's middle, and followed to the interface along any field there.", "check_against_measurements": {"summary": "The barriers were compared with published measurements on 249 pairs, whatever face was measured and with a pair's two barriers related by its measured gap, and were 0.45 eV off for electrons and 0.53 for holes (root mean square), with the largest misses on wide gaps. Their differences between two substrates under one metal beat predicting none, though for electrons only narrowly without the gaps of over 5 eV, but those between two metals on one substrate didn't: they were 0.44 eV off against 0.38, though 70% of those measured at 0.2 eV or more had the right sign. The works were compared with those of 62 pairs, mostly from liquid drops on ceramics or glass and then raised by 28% (the median by which the solid metals' calculated surface energies exceed their liquids' measured surface tensions), and were 0.76 J/m² too high on average, most of all on nitrides, SiC and diamond, and their differences were worse than predicting none (1.04 against 0.54 J/m²). The dipole is unchecked. Where two metals' barriers were calculated to differ by 0.65 eV or more, the measured difference was typically a third of that, so a ranking of metals is the calculation's, and may not hold in real contacts. The 25 electron barriers that were calculated at 0.6 eV or less, with 1.5 eV or more for holes, were 0.5 eV too low on average. About a fifth of the library was added after this comparison: most of its magnets, ordered alloys and semimetals, every crystal of over 24 atoms, and those with Pr, Nd or a noble gas. Eleven electron barriers with those metals, seven of them Cr's, were then 0.77 eV off, or 0.43 without Cr on BN, which was 2.2 eV too low. Three more were stopped unfinished.", "properties": {"electron barrier": {"bar": "missed, with an error in a change of substrate of 0.63 eV, against a bar of 0.40 and 1.31 for predicting no change", "least_change_taken_as_resolved": "0.65 eV"}, "hole barrier": {"bar": "missed, with an error in a change of substrate of 0.80 eV, against a bar of 0.40 and 1.71 for predicting no change", "least_change_taken_as_resolved": "0.8 eV"}}, "failed": {"a barrier's change between two metals on one substrate": "an error of 0.44 eV, against a bar of 0.40 and 0.38 for predicting no change", "work of separation": "an error in a change of 1.04 J/m², against a bar of 0.45 and 0.54 for predicting no change"}}, "known_limit": "Against measurements of liquid metals on crystals with a gap, this method's works of separation did worse than predicting no change. They are those of ideal, clean faces, and can be many times the measured ones, above all on diamond, SiC and nitrides. Where our DFT code holds a lanthanide's 4f shell in the core, it uses pslibrary's PAW files with an added f projector. That projector was set by agreement with VASP, so a repeat in VASP isn't wholly independent.", "warnings": ["The 4f electrons of Lu are held in the core, as for a trivalent atom, by pslibrary's PAW files with an added f projector that was set by agreement with VASP.", "Nothing tests how far the two crystals would react in time, or whether this interface could be grown. Other faces, endings or oxygen contents can give very different values."], "caution": "Some of these results are doubtful; see the notes after them.", "substrate": {"formula": "LaLuO3", "space_group": "Pnma", "lattice_lengths_A": [5.956, 8.295, 5.778], "face": "(100)", "cells_in_the_ending": 1, "outer_planes_before_relaxing": "O₂, LaLu₂O at 1.0 Å, LaO at 1.5 Å, O₂ at 2.3 Å", "on_the_relaxed_bare_face": "each element's outermost atom lies at a depth of 0.0 Å for O, 0.7 Å for La and 0.9 Å for Lu", "hse06_gap_eV": 6.56, "r2scan_rvv10_gap_without_spin_orbit_coupling_eV": 5.11, "spin_orbit_coupling_included": true, "bare_ionisation_energy_eV": 6.59, "bare_electron_affinity_eV": 0.04}, "film": {"formula": "Nb", "space_group": "Im-3m", "lattice_lengths_A": [3.294, 3.294, 3.294], "face": "(110)", "cells_in_the_ending": 1, "outer_planes_before_relaxing": "Nb, Nb at 2.3 Å", "note": "The lattice lengths are the unstrained crystal's, and the bare levels the strained film's.", "bare_work_function_eV": 4.63}, "fit": "6 cells of Nb(110) on 1 of LaLuO₃(100), with [1-1-1] along [001], in 47.9 Å² and 100 atoms; the film is strained by +2.8% and +1.3% in the plane and −3.1% along its normal", "values": {"electron_barrier_eV": 2.0, "hole_barrier_eV": 4.56, "work_of_separation_J_per_m2": 2.0, "shortest_distance_across_A": 2.17, "interface_dipole_eV": 2.6}, "standard_errors": {}, "definitions": {"electron_barrier_eV": "The substrate's conduction edge less the Fermi level.", "hole_barrier_eV": "The Fermi level less the substrate's valence edge.", "work_of_separation_J_per_m2": "The energy to part the interface into two relaxed slabs, with the film still strained.", "shortest_distance_across_A": "The shortest distance between an atom of the substrate and one of the film.", "interface_dipole_eV": "How far joining raises the film's levels against the substrate's, from where a common vacuum level puts them."}, "search": ["the learned potential PET-MAD, with D3's dispersion, relaxed 32 placings, and has a work of separation of 2.13 J/m² for this one", "LaLuO₃ ends, before relaxing and in one cell of its face, in O₂, LaLu₂O at 1.0 Å, LaO at 1.5 Å, O₂ at 2.3 Å"], "other_endings": [], "bonding": "shortest distance across 2.17 Å (Nb–O, the film's atom first); contacts within 1.17 times their covalent radii and 0.7 Å of both atoms' shortest: Nb–O 12.5 per nm² at 2.17–2.46 Å, Nb–La 2.1 per nm² at 3.40 Å, Nb–Lu 2.1 per nm² at 3.42 Å", "structure": {"cell_A": [[5.778, 0.0, 0.0], [0.0, 8.295, 0.0], [0.0, 0.0, 44.8]], "symbols": "O O La O Lu Lu O La O O O O La O Lu Lu O La O O O O La O Lu Lu O La O O O O La O Lu Lu O La O O O O La O Lu Lu O La O O O O La O Lu Lu O La O O O O La O Lu Lu O La O O Nb Nb Nb Nb Nb Nb Nb Nb Nb Nb Nb Nb Nb Nb Nb Nb Nb Nb Nb Nb Nb Nb Nb Nb Nb Nb Nb Nb Nb Nb", "substrate_atoms": 70, "positions_from_the_learned_potential_A": [[3.69, 4.01, 7.15], [3.69, 0.13, 7.15], [2.97, 6.22, 7.79], [0.62, 2.07, 7.69], [5.63, 0.1, 8.05], [5.63, 4.05, 8.05], [5.24, 6.22, 8.2], [2.86, 2.08, 8.15], [1.67, 4.7, 9.19], [1.67, 7.74, 9.19], [4.71, 3.67, 9.87], [4.71, 0.48, 9.87], [0.13, 6.22, 10.64], [2.21, 2.07, 10.65], [2.87, 0.0, 10.95], [2.87, 4.14, 10.95], [3.55, 6.22, 11.21], [5.71, 2.07, 11.31], [1.13, 4.66, 12.16], [1.13, 7.78, 12.16], [4.02, 3.64, 12.79], [4.02, 0.51, 12.79], [2.81, 6.22, 13.67], [0.67, 2.07, 13.68], [0.0, 0.0, 13.96], [0.0, 4.15, 13.96], [5.1, 6.22, 14.24], [2.97, 2.07, 14.25], [1.76, 4.66, 15.14], [1.76, 7.78, 15.14], [4.65, 3.64, 15.77], [4.65, 0.51, 15.77], [0.08, 6.22, 16.65], [2.22, 2.07, 16.66], [2.89, 0.0, 16.94], [2.89, 4.15, 16.94], [3.56, 6.22, 17.22], [5.7, 2.07, 17.23], [1.13, 4.66, 18.12], [1.13, 7.78, 18.12], [4.02, 3.64, 18.74], [4.02, 0.51, 18.74], [2.81, 6.22, 19.63], [0.67, 2.07, 19.64], [0.0, 0.0, 19.92], [0.0, 4.15, 19.92], [5.1, 6.22, 20.2], [2.97, 2.07, 20.21], [1.76, 4.66, 21.09], [1.76, 7.78, 21.09], [4.65, 3.66, 21.73], [4.65, 0.5, 21.74], [0.09, 6.21, 22.6], [2.27, 2.08, 22.75], [2.88, 8.27, 22.88], [2.89, 4.18, 22.89], [3.59, 6.22, 23.17], [5.69, 2.09, 23.14], [1.19, 4.7, 24.19], [1.16, 7.72, 24.17], [4.04, 3.78, 24.72], [3.98, 0.38, 24.73], [2.83, 6.2, 25.54], [0.5, 2.06, 25.42], [5.72, 8.27, 25.9], [5.76, 4.15, 25.97], [5.11, 6.22, 26.32], [2.78, 2.1, 25.85], [2.02, 4.35, 27.17], [1.77, 8.05, 27.25], [1.07, 3.46, 37.65], [0.1, 4.84, 35.49], [1.06, 3.46, 33.2], [0.1, 4.85, 30.9], [0.92, 3.4, 28.83], [2.03, 6.23, 37.65], [1.07, 7.61, 35.49], [2.03, 6.23, 33.2], [1.07, 7.58, 30.91], [2.04, 6.21, 28.6], [3.0, 0.7, 37.65], [2.03, 2.08, 35.49], [2.99, 0.7, 33.2], [2.04, 2.06, 30.96], [3.22, 0.66, 28.74], [3.96, 3.46, 37.65], [2.99, 4.84, 35.49], [3.95, 3.46, 33.2], [3.0, 4.84, 30.89], [3.8, 3.57, 28.67], [4.92, 6.23, 37.65], [3.96, 7.61, 35.49], [4.92, 6.23, 33.2], [3.96, 7.61, 30.89], [4.85, 6.22, 28.48], [0.11, 0.7, 37.65], [4.92, 2.08, 35.49], [0.1, 0.7, 33.2], [4.91, 2.09, 30.98], [0.33, 0.62, 28.78]], "relaxed_positions_A": [[3.69, 4.01, 7.15], [3.69, 0.13, 7.15], [2.97, 6.22, 7.79], [0.62, 2.07, 7.69], [5.63, 0.1, 8.05], [5.63, 4.05, 8.05], [5.24, 6.22, 8.2], [2.86, 2.08, 8.15], [1.67, 4.7, 9.19], [1.67, 7.74, 9.19], [4.71, 3.67, 9.87], [4.71, 0.48, 9.87], [0.13, 6.22, 10.64], [2.21, 2.07, 10.65], [2.87, 0.0, 10.95], [2.87, 4.14, 10.95], [3.55, 6.22, 11.21], [5.71, 2.07, 11.31], [1.13, 4.66, 12.16], [1.13, 7.78, 12.16], [4.02, 3.64, 12.79], [4.02, 0.51, 12.79], [2.81, 6.22, 13.67], [0.67, 2.07, 13.68], [0.0, 0.0, 13.96], [0.0, 4.15, 13.96], [5.1, 6.22, 14.24], [2.97, 2.07, 14.25], [1.76, 4.66, 15.14], [1.76, 7.78, 15.14], [4.65, 3.64, 15.77], [4.65, 0.51, 15.77], [0.08, 6.22, 16.65], [2.22, 2.07, 16.66], [2.89, 0.0, 16.94], [2.89, 4.15, 16.94], [3.56, 6.22, 17.22], [5.7, 2.07, 17.23], [1.13, 4.66, 18.12], [1.13, 7.78, 18.12], [4.02, 3.64, 18.74], [4.02, 0.51, 18.74], [2.81, 6.22, 19.63], [0.67, 2.07, 19.64], [0.0, 0.0, 19.92], [0.0, 4.15, 19.92], [5.1, 6.22, 20.2], [2.97, 2.07, 20.21], [1.76, 4.66, 21.09], [1.76, 7.78, 21.09], [4.65, 3.66, 21.71], [4.64, 0.5, 21.71], [0.1, 6.21, 22.62], [2.27, 2.07, 22.65], [2.9, 8.27, 22.89], [2.91, 4.17, 22.9], [3.59, 6.22, 23.15], [5.72, 2.09, 23.13], [1.17, 4.67, 24.11], [1.17, 7.75, 24.12], [4.06, 3.74, 24.69], [4.0, 0.38, 24.72], [2.87, 6.24, 25.61], [0.57, 2.06, 25.39], [5.77, 8.27, 25.86], [5.8, 4.15, 25.91], [5.2, 6.2, 26.23], [2.82, 2.1, 25.93], [1.93, 4.4, 27.04], [1.74, 8.07, 27.19], [1.18, 3.44, 37.65], [0.22, 4.82, 35.48], [1.18, 3.44, 33.2], [0.23, 4.8, 30.93], [1.15, 3.38, 28.8], [2.14, 6.2, 37.65], [1.18, 7.59, 35.48], [2.14, 6.2, 33.2], [1.19, 7.55, 30.94], [2.21, 6.15, 28.65], [3.11, 0.67, 37.65], [2.14, 2.06, 35.48], [3.1, 0.67, 33.2], [2.16, 2.01, 31.0], [3.25, 0.54, 28.74], [4.07, 3.44, 37.65], [3.1, 4.82, 35.48], [4.07, 3.44, 33.2], [3.14, 4.82, 30.95], [4.15, 3.37, 28.8], [5.03, 6.2, 37.65], [4.07, 7.59, 35.48], [5.03, 6.2, 33.2], [4.08, 7.56, 30.94], [4.9, 6.18, 28.49], [0.22, 0.67, 37.65], [5.03, 2.06, 35.48], [0.21, 0.67, 33.2], [5.05, 2.04, 31.0], [0.36, 0.69, 28.78]], "largest_force_eV_per_A": 0.044}, "notes_on_the_results": {"warnings": ["The slab of LaLuO₃ carries a field, by which its levels are put 0.17 eV lower at the interface than in its middle. The values are less sure for that."]}, "run_times": ["structure search with the learned potential PET-MAD and D3 (100 atoms): 126 s on 16 vCPUs (AMD EPYC).", "r²SCAN+rVV10 potentials and edges of a bulk crystal in our DFT code (20 atoms): 13 s on 16 vCPUs (AMD EPYC).", "HSE06 band edges of a bulk crystal in our DFT code (20 atoms): 108 s on 60 vCPUs (AMD EPYC).", "r²SCAN+rVV10 relaxation of a slab in our DFT code, 2 runs (70 to 100 atoms): 166 to 3,874 s each on 16 vCPUs (AMD EPYC).", "r²SCAN+rVV10 single point of a slab in our DFT code, 2 runs (70 to 100 atoms): 196 to 1,065 s each on 16 vCPUs (AMD EPYC).", "r²SCAN+rVV10 relaxation of a slab in our DFT code (30 atoms): 67 s on 16 vCPUs (AMD EPYC).", "r²SCAN+rVV10 single point of a slab in our DFT code (30 atoms): 21 s on 16 vCPUs (AMD EPYC)."]}